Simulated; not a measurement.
{"formula": "FrOCN", "space_group": "Ima2", "property": "band gap", "method": {"name": "HSE06, without phonons or spin–orbit coupling, but for the values that name the coupling", "program": "dft", "known_error": "In our tests on crystals other than halides to which it gave 4 to 6 eV, HSE06 missed 14 measured band gaps by 0.4 eV on average, nearly always too narrow, and 28 edges of absorption by as much, either way."}, "notes": ["The change that spin–orbit coupling makes to the gap is from HSE06 made self-consistent with it.", "The remaining notes are on the crystal's structure and ground state.", "Nearly all the compounds of Fr from which the hull is built are copies of like elements' compounds, so a missing competing phase is likelier than usual."], "structure": {"cell": {"a": 8.259, "b": 6.593, "c": 6.68}, "sites": [["Fr", "4a", 0, 0, 0], ["C", "4b", 0.25, 0.0018, 0.5014], ["O", "4b", 0.25, 0.1303, 0.3701], ["N", "4b", 0.25, 0.6227, 0.1301]], "relaxed_in": "r²SCAN", "starting_structure": "a guess, made by putting other elements into another crystal's structure, with its cell estimated from like compounds, by learned potentials and a fit to DFT's volumes"}, "values": {"band_gap_eV": 5.46, "gap_type": "direct", "valence_top_at": "Γ", "conduction_bottom_at": "Γ", "least_direct_gap_eV": 5.46, "band_gap_with_spin_orbit_eV": 5.33, "least_direct_gap_with_spin_orbit_eV": 5.33}, "ground_state": {"method": "r²SCAN", "program": "dft", "energy_above_hull_meV_per_atom": 0, "band_gap_eV": 4.61, "band_gap_with_spin_orbit_eV": 4.5, "magnetic_order": "none"}, "run_times": {"this_property": ["HSE06 single point with band energies (8 atoms, 3×3×3 k-mesh, bands at 6 k-points): 24 s on 16 vCPUs (Intel Xeon).", "HSE06 single point (8 atoms, 3×3×3 k-mesh): 5 s on 16 vCPUs (AMD EPYC).", "HSE06+SOC single point (8 atoms, 3×3×3 k-mesh): 2.0 min on 16 vCPUs (AMD EPYC).", "Together these used 40 vCPU-minutes."]}}